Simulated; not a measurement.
{"series": "Adsorption of Hhfac on layered materials", "what_changes": "the material", "about": "These values are gathered from the members' own records, and the series may have further members that aren't given here. A pair of members is compared in the methods that have both. The methods disagree on it if two put it in opposite orders, each by more than any stated margin, and it's otherwise too close to tell if one is within that margin. Signs are counted likewise. A percentage is null where the mean size is within the margin. Agreement between methods doesn't show that they're right.", "quantities": [{"quantity": "adsorption energy, in eV", "methods_and_checks": ["Plane-wave PAW DFT, with one adsorbate in a periodic slab's cell. A learned potential proposed the poses, r²SCAN+rVV10 relaxed the best, and the other functionals took its lowest structure, which they relaxed again on metals and left as it was elsewhere, so another form may be lower in them. Each value is for the lowest structure found in which the adsorbate stays whole, counted from the clean slab and the free adsorbate, and is negative for binding. A member that reacted in every start, or in effect in its lowest structure, is missing. Reactions weren't searched for and no barrier was calculated, so a member with no remark on a lower product may be only metastable too. Members can also differ in their cell, as each one's coverage shows, and unlike surfaces in their slab's thickness and in how fully they're ended."], "members": [{"member": "a free sheet of graphene", "note": "0.8 per nm²; no bond to the surface; its class is unchecked against measurements", "r²SCAN+rVV10": -0.63, "rev-vdW-DF2": -0.54, "RPBE-D3": -0.41}, {"member": "a free monolayer of h-BN", "note": "0.7 per nm²; no bond to the surface; its class is unchecked against measurements", "r²SCAN+rVV10": -0.6, "rev-vdW-DF2": -0.51, "RPBE-D3": -0.39, "HSE06-D3": -0.47, "ωB97M-V": -0.65}, {"member": "a free monolayer of MoS₂", "note": "0.7 per nm²; no bond to the surface; its class is unchecked against measurements", "r²SCAN+rVV10": -0.58, "rev-vdW-DF2": -0.5, "RPBE-D3": -0.45, "HSE06-D3": -0.63, "ωB97M-V": -0.66}, {"member": "a free monolayer of WS₂", "note": "0.7 per nm²; no bond to the surface; its class is unchecked against measurements", "r²SCAN+rVV10": -0.58, "rev-vdW-DF2": -0.5, "RPBE-D3": -0.47, "HSE06-D3": -0.67, "ωB97M-V": -0.66}, {"member": "a free monolayer of WSe₂", "note": "0.7 per nm²; no bond to the surface; its class is unchecked against measurements", "r²SCAN+rVV10": -0.58, "rev-vdW-DF2": -0.48, "RPBE-D3": -0.49, "HSE06-D3": -0.68, "ωB97M-V": -0.65}], "agreement": {"margin": 0.05, "all methods": {"on_each_member's_sign": {"agree": 5, "disagree": 0}, "on_each_pair's_order": {"agree": 0, "disagree": 1, "too_close_to_tell": 9}}, "rev-vdW-DF2 against r²SCAN+rVV10": {"on_each_member's_sign": {"agree": 5, "disagree": 0}, "on_each_pair's_order": {"agree": 0, "disagree": 0, "too_close_to_tell": 10}, "mean_difference": 0.088, "mean_absolute_difference_as_percent_of_the_mean_size": 14.8, "mean_absolute_difference_in_changes_between_members_as_percent_of_their_mean_size": null}, "RPBE-D3 against r²SCAN+rVV10": {"on_each_member's_sign": {"agree": 5, "disagree": 0}, "on_each_pair's_order": {"agree": 0, "disagree": 0, "too_close_to_tell": 10}, "mean_difference": 0.152, "mean_absolute_difference_as_percent_of_the_mean_size": 25.6, "mean_absolute_difference_in_changes_between_members_as_percent_of_their_mean_size": null}, "HSE06-D3 against r²SCAN+rVV10": {"on_each_member's_sign": {"agree": 4, "disagree": 0}, "on_each_pair's_order": {"agree": 0, "disagree": 0, "too_close_to_tell": 6}, "mean_difference": -0.0275, "mean_absolute_difference_as_percent_of_the_mean_size": 15.8, "mean_absolute_difference_in_changes_between_members_as_percent_of_their_mean_size": null}, "ωB97M-V against r²SCAN+rVV10": {"on_each_member's_sign": {"agree": 4, "disagree": 0}, "on_each_pair's_order": {"agree": 0, "disagree": 0, "too_close_to_tell": 6}, "mean_difference": -0.07, "mean_absolute_difference_as_percent_of_the_mean_size": 12.0, "mean_absolute_difference_in_changes_between_members_as_percent_of_their_mean_size": null}}}]}